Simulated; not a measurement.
{"series": "Adsorption of the hydrides of group 15 on hydroxylated α-Al₂O₃(0001), with 15.3 bridging OH per nm², beyond DFT", "what_changes": "the element", "about": "These values are gathered from the members' own records, and the series may have further members that aren't given here. A pair of members is compared in the methods that have both. The methods disagree on it if two put it in opposite orders, each by more than any stated margin, and it's otherwise too close to tell if one is within that margin. Signs are counted likewise. A percentage is null where the mean size is within the margin. Agreement between methods doesn't show that they're right.", "quantities": [{"quantity": "adsorption energy, in eV", "methods_and_checks": ["Plane-wave PAW DFT, with one adsorbate in a periodic slab's cell. A learned potential proposed the poses, r²SCAN+rVV10 relaxed the best, and the other functionals took its lowest structure, which they relaxed again on metals and left as it was elsewhere, so another form may be lower in them. Each value is for the lowest structure found in which the adsorbate stays whole, counted from the clean slab and the free adsorbate, and is negative for binding. A member that reacted in every start, or in effect in its lowest structure, is missing. Reactions weren't searched for and no barrier was calculated, so a member with no remark on a lower product may be only metastable too. Members can also differ in their cell, as each one's coverage shows, and unlike surfaces in their slab's thickness and in how fully they're ended. The methods beyond DFT are single points on r²SCAN+rVV10's structures. The RPA takes the whole slab and PBEsol's orbitals, and rSE adds renormalised single excitations. A CCSD(T)-corrected value is RPA+rSE's on the slab, or failing that r²SCAN+rVV10's, plus CCSD(T)'s difference from it on a capped cluster."], "members": [{"member": "NH3", "note": "0.7 per nm²; hydrogen-bonded; in r²SCAN+rVV10 its class is unchecked against measurements; in RPA+rSE its class is unchecked against measurements", "RPA+rSE": -0.5, "RPA": -0.34, "r²SCAN+rVV10": -0.54, "rev-vdW-DF2": -0.51, "RPBE-D3": -0.52, "HSE06-D3": -0.56, "ωB97M-V": -0.47}, {"member": "PH3", "note": "0.7 per nm²; no bond to the surface; in r²SCAN+rVV10 its class is unchecked against measurements; in RPA+rSE its class is unchecked against measurements", "RPA+rSE": -0.29, "RPA": -0.19, "r²SCAN+rVV10": -0.32, "rev-vdW-DF2": -0.3, "RPBE-D3": -0.33, "HSE06-D3": -0.38, "ωB97M-V": -0.33}], "agreement": {"margin": 0.05, "all methods": {"on_each_member's_sign": {"agree": 2, "disagree": 0}, "on_each_pair's_order": {"agree": 1, "disagree": 0}}, "RPA against RPA+rSE": {"on_each_member's_sign": {"agree": 2, "disagree": 0}, "on_each_pair's_order": {"agree": 1, "disagree": 0}, "mean_difference": 0.13, "mean_absolute_difference_as_percent_of_the_mean_size": 32.9, "mean_absolute_difference_in_changes_between_members_as_percent_of_their_mean_size": 28.6}, "r²SCAN+rVV10 against RPA+rSE": {"on_each_member's_sign": {"agree": 2, "disagree": 0}, "on_each_pair's_order": {"agree": 1, "disagree": 0}, "mean_difference": -0.035, "mean_absolute_difference_as_percent_of_the_mean_size": 8.9, "mean_absolute_difference_in_changes_between_members_as_percent_of_their_mean_size": 4.8}, "rev-vdW-DF2 against RPA+rSE": {"on_each_member's_sign": {"agree": 2, "disagree": 0}, "on_each_pair's_order": {"agree": 1, "disagree": 0}, "mean_difference": -0.01, "mean_absolute_difference_as_percent_of_the_mean_size": 2.5, "mean_absolute_difference_in_changes_between_members_as_percent_of_their_mean_size": 0.0}, "RPBE-D3 against RPA+rSE": {"on_each_member's_sign": {"agree": 2, "disagree": 0}, "on_each_pair's_order": {"agree": 1, "disagree": 0}, "mean_difference": -0.03, "mean_absolute_difference_as_percent_of_the_mean_size": 7.6, "mean_absolute_difference_in_changes_between_members_as_percent_of_their_mean_size": 9.5}, "HSE06-D3 against RPA+rSE": {"on_each_member's_sign": {"agree": 2, "disagree": 0}, "on_each_pair's_order": {"agree": 1, "disagree": 0}, "mean_difference": -0.075, "mean_absolute_difference_as_percent_of_the_mean_size": 19.0, "mean_absolute_difference_in_changes_between_members_as_percent_of_their_mean_size": 14.3}, "ωB97M-V against RPA+rSE": {"on_each_member's_sign": {"agree": 2, "disagree": 0}, "on_each_pair's_order": {"agree": 1, "disagree": 0}, "mean_difference": -0.005, "mean_absolute_difference_as_percent_of_the_mean_size": 8.9, "mean_absolute_difference_in_changes_between_members_as_percent_of_their_mean_size": 33.3}}}]}